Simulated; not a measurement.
{"series": "Reactions with Al(CH3)2Cl in the gas: exchange of ligands, by its Al–Cl, at a precursor's N(CH3)2", "what_changes": "the precursor, which may be a fragment of one or the product of its earlier exchanges, and may never have been made", "about": "These values are gathered from the members' own records, and the series may have further members that aren't given here. A pair of members is compared in the methods that have both. The methods disagree on it if two put it in opposite orders, each by more than any stated margin, and it's otherwise too close to tell if one is within that margin. Signs are counted likewise. A percentage is null where the mean size is within the margin. Agreement between methods doesn't show that they're right.", "quantities": [{"quantity": "the reaction's enthalpy at 298 K, in kJ/mol", "methods_and_checks": ["Single points in def2-TZVPD in PySCF, on ωB97X-D3(BJ) structures (or in a few cases ωB97X-V's) that the learned potential OrbMol-v2 proposed, with harmonic thermal terms. Each is one reaction of free molecules in the gas, which was listed by rule, and the pair may react faster in another way. Against measurements on small molecules, ωB97M-V missed three of our five marks. Its reaction enthalpies are off by 7 kJ/mol on average (8%) in 27 cases with no transition metal, which passed, and by 20 (24%) in 14 with one, which missed. Its 16 rates of abstraction are off threefold on average, which passed. Its 12 other rates are off twentyfold, and their changes between like cases by 106%, which missed. The worst are its only two of transition metals: Ti(NMe2)4 with NH3 is ten million times too slow, for no known reason, and Fe(CO)4 with H2, which changes spin, 20,000 times too fast. Its 20 activation energies are off by 7 kJ/mol (42%), which missed. In that order CCSD(T), which lacks that Ti case, is off by 6%, 16%, elevenfold, eightfold and 21%. Four more cases have no calculated rate. Nearly all the rates are of silanes and germanes, and none is of Mo, W, Ru, Rh or Ir, nor of an exchange between centres, a silylation, an addition to an oxo or a transfer of O."], "members": [{"member": "Hf(N(CH3)2)4 + Al(CH3)2Cl → Hf(N(CH3)2)3Cl + Al(N(CH3)2)(CH3)2", "note": "Its own record has doubts.", "ωB97M-V": -42.3, "PW6B95-D3(BJ)": -44.0, "PBE0-D3(BJ)": -41.3, "r²SCAN-D4": -44.9}, {"member": "Mo(N(CH3)2)4 + Al(CH3)2Cl → Mo(N(CH3)2)3Cl + Al(N(CH3)2)(CH3)2", "ωB97M-V": 8.4, "PW6B95-D3(BJ)": 6.1, "PBE0-D3(BJ)": 10.7, "r²SCAN-D4": 8.6}, {"member": "Nb((CH3)3CN)(N(CH3)2)3 + Al(CH3)2Cl → Nb((CH3)3CN)(N(CH3)2)2Cl + Al(N(CH3)2)(CH3)2", "note": "Its own record has doubts.", "ωB97M-V": -24.6, "PW6B95-D3(BJ)": -25.3, "PBE0-D3(BJ)": -24.9, "r²SCAN-D4": -26.9}, {"member": "Ta((CH3)3CN)(N(CH3)2)3 + Al(CH3)2Cl → Ta((CH3)3CN)(N(CH3)2)2Cl + Al(N(CH3)2)(CH3)2", "note": "Its own record has doubts.", "ωB97M-V": -17.5, "PW6B95-D3(BJ)": -18.5, "PBE0-D3(BJ)": -18.8, "r²SCAN-D4": -21.2}, {"member": "Ti(N(CH3)2)4 + Al(CH3)2Cl → Ti(N(CH3)2)3Cl + Al(N(CH3)2)(CH3)2", "note": "Its own record has doubts.", "ωB97M-V": -33.5, "PW6B95-D3(BJ)": -35.6, "PBE0-D3(BJ)": -32.3, "r²SCAN-D4": -36.2}], "agreement": {"margin": 4.0, "all methods": {"on_each_member's_sign": {"agree": 5, "disagree": 0}, "on_each_pair's_order": {"agree": 10, "disagree": 0}}, "PW6B95-D3(BJ) against ωB97M-V": {"on_each_member's_sign": {"agree": 5, "disagree": 0}, "on_each_pair's_order": {"agree": 10, "disagree": 0}, "mean_difference": -1.56, "mean_absolute_difference_as_percent_of_the_mean_size": 6.2, "mean_absolute_difference_in_changes_between_members_as_percent_of_their_mean_size": 3.7}, "PBE0-D3(BJ) against ωB97M-V": {"on_each_member's_sign": {"agree": 5, "disagree": 0}, "on_each_pair's_order": {"agree": 10, "disagree": 0}, "mean_difference": 0.58, "mean_absolute_difference_as_percent_of_the_mean_size": 4.8, "mean_absolute_difference_in_changes_between_members_as_percent_of_their_mean_size": 7.4}, "r²SCAN-D4 against ωB97M-V": {"on_each_member's_sign": {"agree": 5, "disagree": 0}, "on_each_pair's_order": {"agree": 10, "disagree": 0}, "mean_difference": -2.22, "mean_absolute_difference_as_percent_of_the_mean_size": 9.1, "mean_absolute_difference_in_changes_between_members_as_percent_of_their_mean_size": 7.0}}}]}